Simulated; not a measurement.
{"subject": "Diffusion of W along the Σ5 (210)[001] symmetric tilt boundary of Ir (fcc)", "series": ["Solutes and the host's own atoms diffusing along the Σ5 (210)[001] symmetric tilt boundary of Ir (fcc), in which the moving element changes", "Diffusion of W along grain boundaries of Ir (fcc), in which the boundary changes", "Diffusion of W along the Σ5 (210)[001] symmetric tilt boundary of metals, in which the host changes"], "method": "Plane-wave PAW r²SCAN, at a cutoff of 570 eV, with no spin–orbit coupling, zero-point energy, tunnelling or entropy. The periodic cell has 150 sites and one defect, 8.6 Å from its images. Its size is fixed, as are the atoms at its second boundary, 13.3 Å away. The perfect crystal's cell has 108 sites, and meshes that are about as dense. A learned potential proposed the defect's forms and the hops between them, some of several atoms at once, within about 4.5 Å of the boundary. An optimiser of ours then relaxed on r²SCAN's forces the forms that might be lowest, and the forms and saddles of the lowest routes, aiming at 0.03 eV/Å, on 5 k-points and with a Gaussian smearing of 0.25 eV. Those runs had no spin. It passed by those of the host's hops that the potential, corrected by the case's DFT results, put about 0.3 eV or more under their route's top. Hops in which atoms pass from site to site in a ring round the cell were left out. Each relaxed hop was traced from end to end, in steps that move no atom by more than about 1 Å, so a short one may have no points but its ends and its top. No frequencies were calculated. Each energy is a single point on 25 k-points, with a search for lower electronic states, extrapolated from a smearing of 0.15 eV. There the program solves a few k-points and interpolates to the rest, and the search's trials take a coarser mesh. The other methods are such single points on r²SCAN's deciding structures, on 25 k-points, scaled to their own volume of Ir: PBEsol (330 eV, lengths × 0.9959) and RPBE (330 eV, lengths × 1.011). Lengths, charges and moments are r²SCAN's. A route is a chain of hops that carries W on without end, at least partly along the named direction, and its migration barrier is its highest point over that defect's lowest form. A guest and its vacancy or extra atom travel together, within about half the cell's width, so routes on which they part are left out. Each activation energy counts from the lowest state in its own cell, so where the boundary binds the mover it can have a higher one than the crystal and still carry more. An activation energy adds the cost of forming that defect from the lowest state of W in the same cell, with the host's atoms taken from or given to the perfect crystal.", "known_errors": "In random cases without a gap, a second search, twice as hard and on another potential, changed the easiest direction's value by 0.03 eV on average (2% of the mean value), and by over 0.1 eV in 4 of 32, and the other direction's by 0.02 eV on average (1% of the mean value), and by over 0.1 eV in 3 of 32. In tests, mostly of metals' grain boundaries, a new search in a cell of about twice the area changed the easiest direction's value by 0.15 eV on average (8% of the mean value), and by over 0.1 eV in 7 of 12, and the other direction's by 0.13 eV on average (6% of the mean value), and by over 0.1 eV in 3 of 11. One ordered boundary or interface at 0 K isn't a real one, which is more disordered and has many routes.", "lab_check": "This sort missed its lab check, of activation energies in metals. Differences between guests in one metal were off by 0.41 eV, or 148% of their measured size. Differences between metals' self-diffusion were off by 0.50 eV, or 54% of their measured size. Most guests' measurements are of the triple product, which includes segregation, and were compared with the route's top over the guest in the perfect crystal. The median of three of our higher-energy boundaries stood for a polycrystal. Each was taken in its easiest direction, though a real polycrystal needs the harder ones too.", "clean_boundary": {"method": "r²SCAN", "crystal": "fcc", "sigma": 5, "disorientation_deg": 36.87, "energy_J_m2": 1.634, "excess_volume_A": 0.4, "work_of_separation_J_m2": 5.07, "roomiest_hole_radius_A": 2.25, "roomiest_hole_radius_in_the_bulk_A": 1.92, "repeat_in_coincidence_cells": 1, "found_by": "A search of 5,099 trials on interatomic potentials, ranked by the learned PET-MAD, varied the grains' slide, the boundary's number of atoms and its repeat, at the crystal's composition. r²SCAN relaxed the lowest candidates, and this is the lowest of those that ended soundly, or the simplest that ties with it."}, "in_the_perfect_crystal": [{"defect": "W on a site", "searched": {"PET-MAD": {"starts": 5, "forms": 1}, "r²SCAN": {"forms": 1}}, "forms": [{"form": "A", "W": {"neighbours_A": {"Ir": [2.7, 2.7, 2.7, 2.7, 2.7, 2.7, 2.7, 2.7, 2.7, 2.7, 2.7, 2.7]}, "next_atom_beyond_those_A": 3.85, "Voronoi_volume_A3": 14.0, "from_the_nearest_Ir_site_A": 0.0, "Bader_charge_e": 1.37}, "over_the_lowest_form_eV": {"r²SCAN": 0.0}}], "lowest_form_over_the_lowest_state_of_W_here_eV": {"r²SCAN": 0.0, "PBEsol": 0.0, "RPBE": 0.0}}, {"defect": "W in place of Ir, with one Ir vacancy", "searched": {"PET-MAD": {"starts": 20, "forms": 6, "paths": 12}, "r²SCAN": {"forms": 3, "paths": 2}}, "forms": [{"form": "A", "W": {"neighbours_A": {"Ir": [2.68, 2.68, 2.68, 2.68, 2.71, 2.71, 2.71, 2.72, 2.72, 2.72, 2.72, 2.76]}, "next_atom_beyond_those_A": 3.82, "Voronoi_volume_A3": 14.0, "from_the_nearest_Ir_site_A": 0.04, "Bader_charge_e": 1.38}, "emptiest_Ir_site_before_it_was_emptied": {"neighbours_A": {"Ir": [2.72, 2.72, 2.72, 2.72, 2.72, 2.72, 2.72, 2.72, 2.72, 2.72, 2.72, 2.72]}, "next_atom_beyond_those_A": 3.84, "Voronoi_volume_A3": 14.2}, "nearest_atom_to_that_site_now_A": 2.68, "W_to_that_A": 5.39, "over_the_lowest_form_eV": {"r²SCAN": 0.0}}, {"form": "B", "W": {"neighbours_A": {"Ir": [2.7, 2.7, 2.7, 2.7, 2.7, 2.7, 2.7, 2.71, 2.71, 2.71, 2.71, 2.71]}, "next_atom_beyond_those_A": 3.84, "Voronoi_volume_A3": 14.0, "from_the_nearest_Ir_site_A": 0.0, "Bader_charge_e": 1.37}, "emptiest_Ir_site_before_it_was_emptied": {"neighbours_A": {"Ir": [2.72, 2.72, 2.72, 2.72, 2.72, 2.72, 2.72, 2.72, 2.72, 2.72, 2.72, 2.72]}, "next_atom_beyond_those_A": 3.84, "Voronoi_volume_A3": 14.2}, "nearest_atom_to_that_site_now_A": 2.66, "W_to_that_A": 7.19, "over_the_lowest_form_eV": {"r²SCAN": 0.06}}, {"form": "C", "W": {"neighbours_A": {"Ir": [2.66, 2.66, 2.66, 2.66, 2.69, 2.7, 2.71, 2.73, 2.73, 2.73, 2.73]}, "next_atom_beyond_those_A": 3.78, "Voronoi_volume_A3": 14.9, "from_the_nearest_Ir_site_A": 0.05, "Bader_charge_e": 1.37}, "emptiest_Ir_site_before_it_was_emptied": {"neighbours_A": {"Ir": [2.72, 2.72, 2.72, 2.72, 2.72, 2.72, 2.72, 2.72, 2.72, 2.72, 2.72, 2.72]}, "next_atom_beyond_those_A": 3.84, "Voronoi_volume_A3": 14.2}, "nearest_atom_to_that_site_now_A": 2.67, "W_to_that_A": 2.67, "over_the_lowest_form_eV": {"r²SCAN": 0.25}}], "lowest_form_over_the_lowest_state_of_W_here_eV": {"r²SCAN": 1.58, "PBEsol": 1.82, "RPBE": 1.5}, "main_hops": [{"hop": 1, "between_forms": ["C", "C"], "atoms_that_move_A": [["W", 2.62]], "W_at_the_top": {"neighbours_A": {"Ir": [2.46, 2.47, 2.47, 2.47, 2.93, 2.93, 2.93, 2.93]}, "next_atom_beyond_those_A": 3.59, "Voronoi_volume_A3": 17.6, "Bader_charge_e": 1.36}, "top_over_its_two_ends_eV": {"r²SCAN": [3.04, 3.04]}, "top_over_the_lowest_form_eV": {"r²SCAN": 3.29}}], "lowest_route_in_any_direction": {"hops_in_a_repeat": 4, "repeat_A": 2.72, "highest_hop": 1, "migration_barrier_eV": {"r²SCAN": 3.29, "PBEsol": 3.34, "RPBE": 3.08}}}, {"defect": "W as an interstitial, or on a site beside an interstitial Ir atom", "not_calculated": "The learned potential put this defect's forms, and any routes that it found, over 1 eV above another's."}], "at_the_boundary": [{"defect": "W on a site", "searched": {"PET-MAD": {"starts": 26, "forms": 10}, "r²SCAN": {"forms": 4}}, "forms": [{"form": "A", "W": {"height_A": 2.66, "neighbours_A": {"Ir": [2.59, 2.59, 2.69, 2.69, 2.71, 2.72, 2.75, 2.75, 2.75, 2.75, 2.78, 2.84]}, "next_atom_beyond_those_A": 3.75, "Voronoi_volume_A3": 14.2, "from_the_nearest_Ir_site_A": 0.09, "Bader_charge_e": 1.37}, "over_the_lowest_form_eV": {"r²SCAN": 0.0}}], "lowest_form_over_the_lowest_state_of_W_here_eV": {"r²SCAN": 0.0, "PBEsol": 0.0, "RPBE": 0.0}}, {"defect": "W in place of Ir, with one Ir vacancy", "searched": {"PET-MAD": {"starts": 224, "forms": 220, "paths": 626}, "r²SCAN": {"forms": 36, "paths": 20, "further_tops_looked_at": 7}}, "forms": [{"form": "A", "W": {"height_A": 4.4, "neighbours_A": {"Ir": [2.65, 2.69, 2.69, 2.69, 2.7, 2.71, 2.72, 2.72, 2.73, 2.74, 2.75, 2.78]}, "next_atom_beyond_those_A": 3.64, "Voronoi_volume_A3": 14.1, "from_the_nearest_Ir_site_A": 0.07, "Bader_charge_e": 1.39}, "emptiest_Ir_site_before_it_was_emptied": {"height_A": 1.17, "neighbours_A": {"Ir": [2.41, 2.62, 2.62, 2.62, 2.64, 2.69, 2.69, 2.83, 2.85, 2.85]}, "next_atom_beyond_those_A": 3.68, "Voronoi_volume_A3": 14.9}, "nearest_atom_to_that_site_now_A": 2.21, "W_to_that_A": 5.26, "over_the_lowest_form_eV": {"r²SCAN": 0.0}}, {"form": "B", "W": {"height_A": 1.85, "neighbours_A": {"Ir": [2.65, 2.67, 2.69, 2.69, 2.7, 2.7, 2.71, 2.72, 2.77, 2.81]}, "next_atom_beyond_those_A": 3.59, "Voronoi_volume_A3": 16.4, "from_the_nearest_Ir_site_A": 0.06, "Bader_charge_e": 1.35}, "emptiest_Ir_site_before_it_was_emptied": {"height_A": 1.23, "neighbours_A": {"Ir": [2.41, 2.62, 2.62, 2.63, 2.64, 2.69, 2.69, 2.81, 2.87, 2.87]}, "next_atom_beyond_those_A": 3.68, "Voronoi_volume_A3": 15.0}, "nearest_atom_to_that_site_now_A": 2.2, "W_to_that_A": 2.65, "over_the_lowest_form_eV": {"r²SCAN": 0.35}}, {"form": "C", "W": {"height_A": 1.77, "neighbours_A": {"Ir": [2.62, 2.62, 2.7, 2.71, 2.71, 2.73, 2.73, 2.77, 2.81, 2.81]}, "next_atom_beyond_those_A": 3.57, "Voronoi_volume_A3": 16.2, "from_the_nearest_Ir_site_A": 0.08, "Bader_charge_e": 1.35}, "emptiest_Ir_site_before_it_was_emptied": {"height_A": 1.17, "neighbours_A": {"Ir": [2.41, 2.62, 2.62, 2.62, 2.64, 2.69, 2.69, 2.83, 2.85, 2.85]}, "next_atom_beyond_those_A": 3.68, "Voronoi_volume_A3": 14.9}, "nearest_atom_to_that_site_now_A": 2.2, "W_to_that_A": 2.57, "over_the_lowest_form_eV": {"r²SCAN": 0.37}}, {"form": "D", "W": {"height_A": 1.79, "neighbours_A": {"Ir": [2.62, 2.68, 2.68, 2.72, 2.72, 2.72, 2.75, 2.75, 2.76, 2.77, 2.83]}, "next_atom_beyond_those_A": 3.59, "Voronoi_volume_A3": 15.3, "from_the_nearest_Ir_site_A": 0.11, "Bader_charge_e": 1.34}, "emptiest_Ir_site_before_it_was_emptied": {"height_A": 1.17, "neighbours_A": {"Ir": [2.41, 2.62, 2.62, 2.62, 2.64, 2.69, 2.69, 2.83, 2.85, 2.85]}, "next_atom_beyond_those_A": 3.68, "Voronoi_volume_A3": 14.9}, "nearest_atom_to_that_site_now_A": 2.22, "W_to_that_A": 3.95, "over_the_lowest_form_eV": {"r²SCAN": 0.38}}, {"form": "E", "W": {"height_A": 1.18, "neighbours_A": {"Ir": [2.41, 2.51, 2.51, 2.62, 2.73, 2.74, 2.78, 2.78, 2.86]}, "next_atom_beyond_those_A": 3.61, "Voronoi_volume_A3": 16.0, "from_the_nearest_Ir_site_A": 0.11, "Bader_charge_e": 1.35}, "emptiest_Ir_site_before_it_was_emptied": {"height_A": 1.84, "neighbours_A": {"Ir": [2.62, 2.69, 2.69, 2.74, 2.74, 2.74, 2.75, 2.77, 2.77, 2.8, 2.8]}, "next_atom_beyond_those_A": 3.74, "Voronoi_volume_A3": 15.5}, "nearest_atom_to_that_site_now_A": 2.52, "W_to_that_A": 2.52, "over_the_lowest_form_eV": {"r²SCAN": 0.76}}, {"form": "F", "W": {"height_A": 1.84, "neighbours_A": {"Ir": [2.63, 2.63, 2.63, 2.72, 2.72, 2.75, 2.76, 2.77, 2.77, 2.8, 2.8]}, "next_atom_beyond_those_A": 3.86, "Voronoi_volume_A3": 15.5, "from_the_nearest_Ir_site_A": 0.07, "Bader_charge_e": 1.34}, "emptiest_Ir_site_before_it_was_emptied": {"height_A": 1.84, "neighbours_A": {"Ir": [2.62, 2.69, 2.69, 2.74, 2.74, 2.74, 2.75, 2.77, 2.77, 2.8, 2.8]}, "next_atom_beyond_those_A": 3.74, "Voronoi_volume_A3": 15.5}, "nearest_atom_to_that_site_now_A": 2.52, "W_to_that_A": 3.68, "over_the_lowest_form_eV": {"r²SCAN": 0.83}}, {"form": "G", "W": {"height_A": 1.26, "neighbours_A": {"Ir": [2.41, 2.53, 2.56, 2.58, 2.64, 2.64, 2.83, 2.85, 2.88]}, "next_atom_beyond_those_A": 3.65, "Voronoi_volume_A3": 16.4, "from_the_nearest_Ir_site_A": 0.03, "Bader_charge_e": 1.35}, "emptiest_Ir_site_before_it_was_emptied": {"height_A": 1.9, "neighbours_A": {"Ir": [2.63, 2.69, 2.69, 2.73, 2.74, 2.74, 2.75, 2.77, 2.77, 2.8, 2.8]}, "next_atom_beyond_those_A": 3.74, "Voronoi_volume_A3": 15.5}, "nearest_atom_to_that_site_now_A": 2.5, "W_to_that_A": 2.68, "over_the_lowest_form_eV": {"r²SCAN": 0.84}}], "lowest_form_over_the_lowest_state_of_W_here_eV": {"r²SCAN": 1.3, "PBEsol": 1.41, "RPBE": 1.19}, "main_hops": [{"hop": 1, "between_forms": ["one that isn't listed", "G"], "atoms_that_move_A": [["Ir", 2.76]], "Ir_at_the_top": {"height_A": 1.15, "neighbours_A": {"Ir": [2.44, 2.53, 2.59, 2.6, 2.79, 2.92]}, "next_atom_beyond_those_A": 3.12, "Voronoi_volume_A3": 18.5, "Bader_charge_e": -0.02}, "top_over_the_lowest_form_eV": {"r²SCAN": 1.6}}, {"hop": 2, "between_forms": ["one that isn't listed", "one that isn't listed"], "atoms_that_move_A": [["Ir", 2.04]], "Ir_at_the_top": {"height_A": 1.11, "neighbours_A": {"Ir": [2.45, 2.54, 2.59, 2.59, 2.83, 2.86]}, "next_atom_beyond_those_A": 3.19, "Voronoi_volume_A3": 18.7, "Bader_charge_e": 0.04}, "top_over_the_lowest_form_eV": {"r²SCAN": 1.61}}, {"hop": 3, "between_forms": ["G", "B"], "atoms_that_move_A": [["W", 2.65]], "W_at_the_top": {"height_A": 1.15, "neighbours_A": {"Ir": [2.43, 2.5, 2.57, 2.58, 2.8, 2.86]}, "next_atom_beyond_those_A": 3.2, "Voronoi_volume_A3": 18.3, "Bader_charge_e": 1.32}, "top_over_its_two_ends_eV": {"r²SCAN": [0.84, 1.34]}, "top_over_the_lowest_form_eV": {"r²SCAN": 1.68}}, {"hop": 4, "between_forms": ["F", "D"], "atoms_that_move_A": [["Ir", 2.76]], "Ir_at_the_top": {"height_A": 1.12, "neighbours_A": {"Ir": [2.47, 2.54, 2.59, 2.59, 2.74, 2.87]}, "next_atom_beyond_those_A": 3.16, "Voronoi_volume_A3": 18.6, "Bader_charge_e": 0.02}, "top_over_its_two_ends_eV": {"r²SCAN": [0.87, 1.32]}, "top_over_the_lowest_form_eV": {"r²SCAN": 1.7}}, {"hop": 5, "between_forms": ["one that isn't listed", "one that isn't listed"], "atoms_that_move_A": [["Ir", 2.51]], "Ir_at_the_top": {"height_A": 0.97, "neighbours_A": {"Ir": [2.48, 2.49, 2.52, 2.59, 2.59], "W": [2.87]}, "next_atom_beyond_those_A": 3.5, "Voronoi_volume_A3": 18.6, "Bader_charge_e": -0.07}, "top_over_the_lowest_form_eV": {"r²SCAN": 1.88}}, {"hop": 6, "between_forms": ["E", "C"], "atoms_that_move_A": [["W", 2.46]], "W_at_the_top": {"height_A": 0.93, "neighbours_A": {"Ir": [2.45, 2.46, 2.46, 2.55, 2.55, 2.95]}, "next_atom_beyond_those_A": 3.47, "Voronoi_volume_A3": 18.1, "Bader_charge_e": 1.31}, "top_over_its_two_ends_eV": {"r²SCAN": [1.13, 1.52]}, "top_over_the_lowest_form_eV": {"r²SCAN": 1.89}}], "lowest_route_along_[001]": {"hops_in_a_repeat": 18, "repeat_A": {"[001]": 3.85, "[1-20]": 0.0}, "highest_hop": 4, "migration_barrier_eV": {"r²SCAN": 1.7, "PBEsol": 1.71, "RPBE": 1.59}}, "lowest_route_along_[1-20]": {"hops_in_a_repeat": 15, "repeat_A": {"[001]": 1.92, "[1-20]": 4.3}, "highest_hop": 6, "migration_barrier_eV": {"r²SCAN": 1.89, "PBEsol": 2.04, "RPBE": 1.81}}}, {"defect": "W as an interstitial, or on a site beside an interstitial Ir atom", "searched": {"PET-MAD": {"starts": 152, "forms": 52, "paths": 1233}, "r²SCAN": {"forms": 10, "paths": 7, "further_tops_looked_at": 9}}, "forms": [{"form": "A", "W": {"height_A": 2.79, "neighbours_A": {"Ir": [2.59, 2.62, 2.63, 2.71, 2.72, 2.73, 2.73, 2.73, 2.74, 2.76, 2.77, 2.79]}, "next_atom_beyond_those_A": 3.8, "Voronoi_volume_A3": 14.0, "from_the_nearest_Ir_site_A": 0.06, "Bader_charge_e": 1.38}, "Ir_atom_farthest_off_a_site": {"height_A": 0.11, "neighbours_A": {"Ir": [2.39, 2.43, 2.52, 2.53, 2.55, 2.55, 2.61, 2.75, 2.76]}, "next_atom_beyond_those_A": 3.06, "Voronoi_volume_A3": 13.2, "from_the_nearest_Ir_site_A": 2.09}, "W_to_that_A": 4.37, "host_atoms_well_off_their_sites": 1, "over_the_lowest_form_eV": {"r²SCAN": 0.0}}, {"form": "B", "W": {"height_A": 2.73, "neighbours_A": {"Ir": [2.58, 2.62, 2.63, 2.71, 2.72, 2.72, 2.73, 2.73, 2.74, 2.76, 2.78, 2.79]}, "next_atom_beyond_those_A": 3.79, "Voronoi_volume_A3": 14.0, "from_the_nearest_Ir_site_A": 0.06, "Bader_charge_e": 1.38}, "Ir_atom_farthest_off_a_site": {"height_A": 0.02, "neighbours_A": {"Ir": [2.39, 2.42, 2.53, 2.53, 2.54, 2.54, 2.61, 2.74, 2.75]}, "next_atom_beyond_those_A": 3.11, "Voronoi_volume_A3": 13.1, "from_the_nearest_Ir_site_A": 2.09}, "W_to_that_A": 4.36, "host_atoms_well_off_their_sites": 1, "over_the_lowest_form_eV": {"r²SCAN": 0.05}}, {"form": "C", "W": {"height_A": 2.69, "neighbours_A": {"Ir": [2.68, 2.68, 2.7, 2.76, 2.76, 2.77, 2.77, 2.78, 2.78, 2.79, 2.82, 2.94, 3.0]}, "next_atom_beyond_those_A": 3.73, "Voronoi_volume_A3": 14.8, "from_the_nearest_Ir_site_A": 0.13, "Bader_charge_e": 1.35}, "Ir_atom_farthest_off_a_site": {"height_A": 0.14, "neighbours_A": {"Ir": [2.39, 2.45, 2.53, 2.53, 2.56, 2.56, 2.62, 2.75, 2.76], "W": [2.94]}, "next_atom_beyond_those_A": 3.38, "Voronoi_volume_A3": 13.2, "from_the_nearest_Ir_site_A": 2.05}, "W_to_that_A": 2.94, "host_atoms_well_off_their_sites": 1, "over_the_lowest_form_eV": {"r²SCAN": 0.08}}, {"form": "D", "W": {"height_A": 1.22, "neighbours_A": {"Ir": [2.46, 2.52, 2.53, 2.56, 2.62, 2.69, 2.72, 2.74, 2.83, 3.02, 3.15]}, "next_atom_beyond_those_A": 3.61, "Voronoi_volume_A3": 14.5, "from_the_nearest_Ir_site_A": 0.22, "Bader_charge_e": 1.37}, "Ir_atom_farthest_off_a_site": {"height_A": 0.11, "neighbours_A": {"Ir": [2.39, 2.42, 2.52, 2.56, 2.59, 2.61, 2.77, 2.77, 3.0], "W": [2.52]}, "next_atom_beyond_those_A": 3.34, "Voronoi_volume_A3": 13.2, "from_the_nearest_Ir_site_A": 2.08}, "W_to_that_A": 2.52, "host_atoms_well_off_their_sites": 1, "over_the_lowest_form_eV": {"r²SCAN": 0.35}}, {"form": "E", "W": {"height_A": 0.01, "neighbours_A": {"Ir": [2.73, 2.75, 2.75, 2.76, 2.79, 2.86, 2.87, 2.88, 2.9, 2.97, 3.02, 3.02, 3.05]}, "next_atom_beyond_those_A": 3.74, "Voronoi_volume_A3": 16.8, "from_the_nearest_Ir_site_A": 0.12, "Bader_charge_e": 1.27}, "Ir_atom_farthest_off_a_site": {"height_A": 0.11, "neighbours_A": {"Ir": [2.39, 2.43, 2.51, 2.52, 2.54, 2.56, 2.6, 2.77], "W": [2.75]}, "next_atom_beyond_those_A": 3.05, "Voronoi_volume_A3": 13.1, "from_the_nearest_Ir_site_A": 2.1}, "W_to_that_A": 2.75, "host_atoms_well_off_their_sites": 1, "over_the_lowest_form_eV": {"r²SCAN": 0.66}}, {"form": "F", "W": {"height_A": 0.24, "neighbours_A": {"Ir": [2.36, 2.46, 2.51, 2.51, 2.53, 2.58, 2.58, 2.82, 2.82, 2.85]}, "next_atom_beyond_those_A": 3.42, "Voronoi_volume_A3": 13.1, "from_the_nearest_Ir_site_A": 2.04, "Bader_charge_e": 1.28}, "over_the_lowest_form_eV": {"r²SCAN": 0.79}}, {"form": "G", "W": {"height_A": 0.17, "neighbours_A": {"Ir": [2.36, 2.46, 2.51, 2.51, 2.52, 2.58, 2.58, 2.82, 2.82, 2.87]}, "next_atom_beyond_those_A": 3.39, "Voronoi_volume_A3": 13.0, "from_the_nearest_Ir_site_A": 2.03, "Bader_charge_e": 1.28}, "over_the_lowest_form_eV": {"r²SCAN": 0.85}}], "lowest_form_over_the_lowest_state_of_W_here_eV": {"r²SCAN": 1.9, "PBEsol": 1.92, "RPBE": 1.69}, "main_hops": [{"hop": 1, "between_forms": ["D", "G"], "atoms_that_move_A": [["Ir", 2.38], ["W", 2.26]], "W_at_the_top": {"height_A": 0.56, "neighbours_A": {"Ir": [2.4, 2.48, 2.5, 2.52, 2.59, 2.69, 2.71, 2.79]}, "next_atom_beyond_those_A": 3.07, "Voronoi_volume_A3": 14.3, "Bader_charge_e": 1.34}, "top_over_its_two_ends_eV": {"r²SCAN": [1.3, 0.79]}, "top_over_the_lowest_form_eV": {"r²SCAN": 1.65}}, {"hop": 2, "between_forms": ["D", "one that isn't listed"], "atoms_that_move_A": [["Ir", 1.83], ["Ir", 1.1]], "Ir_at_the_top": {"height_A": 0.01, "neighbours_A": {"Ir": [2.36, 2.38, 2.51, 2.52, 2.76, 2.76, 2.79, 2.85, 2.87], "W": [2.81]}, "next_atom_beyond_those_A": 3.41, "Voronoi_volume_A3": 14.0, "Bader_charge_e": -0.15}, "top_over_the_lowest_form_eV": {"r²SCAN": 1.65}}, {"hop": 3, "between_forms": ["F", "E"], "atoms_that_move_A": [["Ir", 2.61], ["W", 2.4]], "W_at_the_top": {"height_A": 0.04, "neighbours_A": {"Ir": [2.34, 2.48, 2.48, 2.57, 2.57, 2.79, 2.8, 2.91, 2.91]}, "next_atom_beyond_those_A": 3.32, "Voronoi_volume_A3": 14.9, "Bader_charge_e": 1.32}, "top_over_its_two_ends_eV": {"r²SCAN": [1.22, 1.36]}, "top_over_the_lowest_form_eV": {"r²SCAN": 2.01}}], "lowest_route_along_[001]": {"hops_in_a_repeat": 4, "repeat_A": {"[001]": 3.85, "[1-20]": 0.0}, "highest_hop": 2, "migration_barrier_eV": {"r²SCAN": 1.65, "PBEsol": 1.71, "RPBE": 1.56}}, "lowest_route_along_[1-20]": {"hops_in_a_repeat": 4, "repeat_A": {"[001]": 1.92, "[1-20]": 4.3}, "highest_hop": 3, "migration_barrier_eV": {"r²SCAN": 2.01, "PBEsol": 2.09, "RPBE": 1.86}}}], "result": {"in the perfect crystal": {"carried_in_r²SCAN_by": "W in place of Ir, with one Ir vacancy", "activation_energy_eV": {"r²SCAN": 4.87, "PBEsol": 5.16, "RPBE": 4.58}}, "along [001]": {"carried_in_r²SCAN_by": "W in place of Ir, with one Ir vacancy", "activation_energy_eV": {"r²SCAN": 3.0, "PBEsol": 3.12, "RPBE": 2.79}}, "along [1-20]": {"carried_in_r²SCAN_by": "W in place of Ir, with one Ir vacancy", "activation_energy_eV": {"r²SCAN": 3.2, "PBEsol": 3.45, "RPBE": 3.0}}, "segregation_energy_eV_negative_if_bound": {"r²SCAN": -0.11, "PBEsol": -0.12, "RPBE": -0.1}, "easiest_top_over_the_lowest_state_in_the_perfect_crystal_eV": {"r²SCAN": 2.9, "PBEsol": 3.01, "RPBE": 2.69}, "easiest_direction_less_the_perfect_crystal_eV": {"r²SCAN": -1.86, "PBEsol": -2.04, "RPBE": -1.79}, "agreement": "The methods agree on the sign. In r²SCAN, PBEsol and RPBE the activation energy is lower along the boundary. They span 0.25 eV, or 12% of the largest.", "with_the_segregation_energy_counted": {"about": "That difference plus the segregation energy is the change in the activation energy of the flux of W, while it's dilute and in equilibrium with the perfect crystal. A strongly bound one soon fills its sites, and then gains less.", "easiest_direction_less_the_perfect_crystal_eV": {"r²SCAN": -1.97, "PBEsol": -2.15, "RPBE": -1.89}, "agreement": "The methods agree on the sign. In r²SCAN, PBEsol and RPBE that flux has a lower activation energy along the boundary. They span 0.26 eV, or 12% of the largest."}, "log10_rates": {"about": "The common logarithm of (kT/h) exp(−E/kT), per second, with that activation energy as E. The prefactor is assumed, and entropies and correlation are left out, so it may be off by a few powers of ten.", "at_100_C": {"easiest direction": {"r²SCAN": -27.6, "PBEsol": -29.2, "RPBE": -24.8, "spread": 4.4}, "perfect crystal": {"r²SCAN": -52.9, "PBEsol": -56.8, "RPBE": -49.0, "spread": 7.8}}, "at_400_C": {"easiest direction": {"r²SCAN": -9.3, "PBEsol": -10.2, "RPBE": -7.7, "spread": 2.5}, "perfect crystal": {"r²SCAN": -23.3, "PBEsol": -25.5, "RPBE": -21.1, "spread": 4.4}}}}, "structures": {"of": "W in place of Ir, with one Ir vacancy, at the boundary, relaxed in r²SCAN", "cell_A": [[9.6125, 4.2988, 0.0], [0.0, 8.5976, 0.0], [0.0, 0.0, 26.6006]], "boundary_at_z_A": 13.3, "symbols": "Ir Ir Ir Ir Ir Ir Ir Ir Ir Ir Ir Ir Ir Ir Ir Ir Ir Ir Ir Ir Ir Ir Ir Ir Ir Ir Ir Ir Ir Ir Ir Ir Ir Ir Ir Ir Ir Ir Ir Ir Ir Ir Ir Ir Ir Ir Ir Ir Ir Ir Ir Ir Ir Ir Ir Ir Ir Ir Ir Ir Ir Ir Ir Ir Ir Ir Ir Ir Ir Ir Ir Ir Ir Ir Ir Ir Ir Ir Ir Ir Ir Ir Ir Ir Ir Ir Ir Ir Ir Ir Ir Ir Ir Ir Ir Ir Ir Ir Ir Ir Ir Ir Ir Ir Ir Ir Ir Ir Ir Ir Ir Ir Ir Ir Ir Ir Ir Ir Ir Ir Ir Ir Ir Ir Ir Ir Ir Ir Ir Ir Ir Ir Ir Ir Ir Ir Ir Ir Ir Ir Ir Ir Ir Ir Ir Ir Ir Ir W", "lowest_form_A": [[3.84, 0.48, 1.17], [3.84, 3.02, 1.84], [3.84, 3.0, 24.7], [3.84, 0.45, 25.37], [1.92, 2.21, 26.58], [5.77, 4.78, 1.17], [5.77, 7.32, 1.84], [5.77, 7.3, 24.7], [5.77, 4.75, 25.37], [3.84, 6.51, 26.58], [7.69, 9.08, 1.17], [7.69, 11.62, 1.84], [7.69, 11.59, 24.7], [7.69, 9.05, 25.37], [5.77, 10.81, 26.58], [9.61, 4.78, 1.17], [9.61, 7.32, 1.84], [9.61, 7.3, 24.7], [9.61, 4.75, 25.37], [7.69, 6.51, 26.58], [11.54, 9.08, 1.17], [11.54, 11.62, 1.84], [11.54, 11.59, 24.7], [11.54, 9.05, 25.37], [9.61, 10.81, 26.58], [1.92, 1.3, 2.76], [1.92, 3.86, 3.66], [3.85, 2.16, 4.46], [1.92, 0.44, 5.34], [1.93, 3.02, 6.25], [3.85, 1.32, 7.02], [3.85, 3.9, 7.95], [1.94, 2.18, 8.81], [3.85, 0.48, 9.61], [3.87, 3.03, 10.57], [1.92, 1.31, 11.42], [1.91, 3.86, 12.08], [3.86, 2.1, 13.27], [1.94, 3.83, 14.47], [1.93, 1.29, 15.13], [3.89, 3.01, 15.96], [3.84, 0.46, 16.92], [3.84, 3.86, 18.58], [3.83, 1.29, 19.49], [1.93, 2.99, 20.28], [1.92, 0.41, 21.2], [3.84, 2.13, 22.07], [1.92, 3.84, 22.9], [1.92, 1.28, 23.78], [3.84, 5.6, 2.76], [3.85, 8.16, 3.66], [5.77, 6.46, 4.47], [3.85, 4.74, 5.35], [3.84, 7.32, 6.25], [5.77, 5.6, 7.06], [5.77, 8.2, 7.93], [3.84, 6.46, 8.82], [5.77, 4.76, 9.69], [5.77, 7.33, 10.51], [3.85, 5.61, 11.47], [3.84, 8.17, 12.07], [5.77, 6.39, 13.31], [3.85, 8.12, 14.47], [3.82, 5.59, 15.14], [5.78, 7.25, 15.99], [5.77, 4.73, 16.85], [3.84, 6.44, 17.72], [5.77, 8.17, 18.61], [5.78, 5.59, 19.49], [3.84, 7.28, 20.28], [3.84, 4.7, 21.19], [5.77, 6.43, 22.06], [3.84, 8.13, 22.88], [3.85, 5.57, 23.78], [5.77, 9.9, 2.76], [5.77, 12.46, 3.66], [7.69, 10.76, 4.46], [5.77, 9.03, 5.34], [5.77, 11.62, 6.26], [7.69, 9.91, 7.02], [7.69, 12.49, 7.95], [5.77, 10.78, 8.82], [7.69, 9.08, 9.61], [7.66, 11.63, 10.57], [5.77, 9.93, 11.46], [5.77, 12.45, 12.26], [7.68, 10.71, 13.27], [5.76, 9.88, 15.14], [7.61, 11.6, 15.93], [7.69, 9.04, 16.92], [5.77, 10.76, 17.69], [7.68, 12.47, 18.58], [7.67, 9.9, 19.51], [5.76, 11.59, 20.28], [5.78, 9.0, 21.21], [7.69, 10.73, 22.08], [5.76, 12.43, 22.89], [5.77, 9.87, 23.78], [7.69, 5.6, 2.76], [7.69, 8.16, 3.66], [9.62, 6.46, 4.46], [7.69, 4.74, 5.35], [7.69, 7.32, 6.25], [9.62, 5.61, 7.03], [9.61, 8.2, 7.93], [7.69, 6.47, 8.82], [9.62, 4.78, 9.61], [9.61, 7.33, 10.5], [7.68, 5.61, 11.47], [7.7, 8.17, 12.07], [9.62, 6.4, 13.26], [7.68, 8.14, 14.45], [7.7, 5.58, 15.14], [9.62, 7.29, 16.04], [9.63, 4.75, 16.93], [7.69, 6.44, 17.72], [9.62, 8.15, 18.61], [9.63, 5.58, 19.49], [7.7, 7.28, 20.29], [7.68, 4.7, 21.21], [9.62, 6.43, 22.07], [7.7, 8.13, 22.89], [7.69, 5.57, 23.78], [9.61, 9.9, 2.76], [9.61, 12.46, 3.65], [11.53, 10.76, 4.46], [9.61, 9.03, 5.34], [9.61, 11.62, 6.25], [11.53, 9.91, 7.03], [11.54, 12.49, 7.93], [9.6, 10.78, 8.81], [11.53, 9.07, 9.61], [11.53, 11.63, 10.51], [9.62, 9.91, 11.41], [9.62, 12.46, 12.08], [11.52, 10.7, 13.28], [9.57, 12.42, 14.48], [9.6, 9.89, 15.13], [11.53, 11.62, 16.02], [11.53, 9.02, 16.93], [9.6, 10.74, 17.73], [11.54, 12.48, 18.6], [11.52, 9.86, 19.5], [9.61, 11.59, 20.29], [9.61, 9.0, 21.2], [11.53, 10.73, 22.07], [9.61, 12.44, 22.88], [9.61, 9.87, 23.78], [1.96, 2.14, 17.7]], "top_of_the_easiest_route_A": [[3.84, 0.48, 1.17], [3.84, 3.02, 1.84], [3.84, 3.0, 24.7], [3.84, 0.45, 25.37], [1.92, 2.21, 26.58], [5.77, 4.78, 1.17], [5.77, 7.32, 1.84], [5.77, 7.3, 24.7], [5.77, 4.75, 25.37], [3.84, 6.51, 26.58], [7.69, 9.08, 1.17], [7.69, 11.62, 1.84], [7.69, 11.59, 24.7], [7.69, 9.05, 25.37], [5.77, 10.81, 26.58], [9.61, 4.78, 1.17], [9.61, 7.32, 1.84], [9.61, 7.3, 24.7], [9.61, 4.75, 25.37], [7.69, 6.51, 26.58], [11.54, 9.08, 1.17], [11.54, 11.62, 1.84], [11.54, 11.59, 24.7], [11.54, 9.05, 25.37], [9.61, 10.81, 26.58], [1.93, 1.3, 2.76], [1.93, 3.86, 3.65], [3.86, 2.16, 4.47], [1.94, 0.44, 5.35], [1.95, 3.03, 6.22], [3.86, 1.31, 7.05], [3.87, 3.9, 7.93], [1.96, 2.16, 8.86], [3.88, 0.46, 9.68], [3.87, 3.02, 10.53], [1.96, 3.88, 12.08], [3.91, 2.28, 13.16], [1.86, 3.83, 14.48], [3.78, 2.97, 15.99], [3.8, 0.43, 16.9], [1.88, 2.12, 17.73], [3.82, 3.85, 18.6], [3.82, 1.28, 19.49], [1.9, 2.99, 20.3], [1.9, 0.41, 21.2], [3.83, 2.13, 22.08], [1.91, 3.83, 22.88], [1.92, 1.28, 23.79], [3.85, 5.6, 2.75], [3.86, 8.16, 3.65], [5.78, 6.46, 4.46], [3.86, 4.74, 5.33], [3.87, 7.32, 6.25], [5.79, 5.62, 7.02], [5.81, 8.19, 7.92], [3.87, 6.48, 8.82], [5.81, 4.8, 9.6], [5.81, 7.33, 10.52], [3.89, 5.64, 11.43], [3.91, 8.16, 12.18], [5.82, 6.36, 13.27], [3.09, 8.78, 14.42], [3.83, 5.58, 15.16], [5.71, 7.29, 15.98], [5.74, 4.73, 16.93], [3.83, 6.43, 17.73], [5.74, 8.16, 18.61], [5.74, 5.58, 19.52], [3.82, 7.29, 20.29], [3.83, 4.7, 21.2], [5.75, 6.43, 22.08], [3.83, 8.13, 22.89], [3.84, 5.57, 23.78], [5.77, 9.9, 2.76], [5.78, 12.46, 3.65], [7.7, 10.76, 4.46], [5.78, 9.04, 5.34], [5.79, 11.62, 6.25], [7.72, 9.91, 7.02], [7.71, 12.49, 7.91], [5.79, 10.77, 8.8], [7.71, 9.1, 9.61], [7.74, 11.64, 10.48], [5.84, 9.9, 11.43], [5.85, 12.46, 12.06], [7.69, 10.69, 13.32], [5.75, 12.47, 14.47], [5.66, 9.86, 15.11], [7.65, 11.58, 16.02], [7.66, 9.03, 16.93], [5.74, 10.72, 17.73], [7.67, 12.45, 18.62], [7.67, 9.87, 19.52], [5.75, 11.58, 20.28], [5.75, 9.0, 21.2], [7.68, 10.73, 22.08], [5.76, 12.43, 22.89], [5.76, 9.87, 23.78], [7.7, 5.6, 2.75], [7.7, 8.16, 3.65], [9.62, 6.46, 4.46], [7.71, 4.74, 5.33], [7.71, 7.32, 6.24], [9.64, 5.62, 7.03], [9.64, 8.19, 7.94], [7.73, 6.47, 8.79], [9.66, 4.78, 9.61], [9.66, 7.32, 10.52], [7.73, 5.62, 11.39], [7.73, 8.16, 12.08], [9.57, 6.44, 13.24], [7.63, 8.13, 14.48], [7.7, 5.59, 15.13], [9.62, 7.26, 16.01], [9.59, 4.74, 16.93], [7.64, 6.43, 17.74], [9.59, 8.15, 18.62], [9.58, 5.59, 19.5], [7.66, 7.29, 20.29], [7.67, 4.7, 21.21], [9.6, 6.43, 22.08], [7.68, 8.13, 22.89], [7.68, 5.57, 23.78], [9.62, 9.9, 2.75], [9.62, 12.46, 3.65], [11.55, 10.76, 4.46], [9.63, 9.04, 5.34], [9.64, 11.62, 6.25], [11.56, 9.91, 7.02], [11.57, 12.5, 7.94], [9.66, 10.77, 8.81], [11.57, 9.06, 9.61], [11.58, 11.65, 10.54], [9.65, 9.94, 11.44], [9.64, 12.51, 12.1], [11.56, 10.82, 13.38], [9.61, 12.42, 14.51], [9.58, 9.87, 15.15], [11.5, 11.56, 16.07], [11.5, 9.02, 16.92], [9.57, 10.73, 17.76], [11.51, 12.46, 18.61], [11.51, 9.88, 19.52], [9.59, 11.59, 20.3], [9.59, 9.0, 21.21], [11.52, 10.73, 22.08], [9.6, 12.43, 22.89], [9.61, 9.87, 23.78], [1.95, 1.32, 11.52]]}, "run_times": ["search for forms and paths on the learned potential PET-MAD, 24 runs (107 to 151 atoms): 2 to 2,574 s each on 8 vCPUs (AMD EPYC, Intel Xeon).", "search for forms and paths on the learned potential PET-MAD, 2 runs (149 to 151 atoms): 2,333 to 7,377 s each on 16 vCPUs (AMD EPYC, Intel Xeon).", "force constants on the learned potential PET-MAD, from which DFT's optimiser starts, 29 runs (149 to 151 atoms): 45 to 242 s each on 8 vCPUs (AMD EPYC, Intel Xeon).", "r²SCAN relaxations of forms, paths and saddles in the DFT code, 34 runs (149 to 151 atoms): 14 to 147 s each on one H100.", "r²SCAN single point, with a search for lower electronic states, in the DFT code, 29 runs (107 to 151 atoms): 41 to 87 s each on one H100.", "PBEsol stresses of the perfect crystal, for its lattice, in the DFT code (1 atoms): 5 s on 16 vCPUs (AMD EPYC).", "PBEsol single point, with a search for lower electronic states, in the DFT code, 11 runs (149 to 151 atoms): 23 to 34 s each on one H100.", "RPBE stresses of the perfect crystal, for its lattice, in the DFT code (1 atoms): 5 s on 16 vCPUs (AMD EPYC).", "RPBE single point, with a search for lower electronic states, in the DFT code, 11 runs (149 to 151 atoms): 25 to 32 s each on one H100.", "r²SCAN single point, with a search for lower electronic states, in the DFT code, 2 runs (108 to 150 atoms): 49 to 64 s each on one H200.", "PBEsol single point, with a search for lower electronic states, in the DFT code (150 atoms): 23 s on one H200.", "RPBE single point, with a search for lower electronic states, in the DFT code (150 atoms): 28 s on one H200.", "r²SCAN relaxations of forms, paths and saddles in the DFT code, 6 runs (107 to 108 atoms): 486 to 1,107 s each on 8 vCPUs (AMD EPYC 9755).", "PBEsol single point, with a search for lower electronic states, in the DFT code, 4 runs (107 to 108 atoms): 189 to 401 s each on 8 vCPUs (AMD EPYC, AMD EPYC 9755).", "RPBE single point, with a search for lower electronic states, in the DFT code, 4 runs (107 to 108 atoms): 219 to 405 s each on 8 vCPUs (AMD EPYC, AMD EPYC 9755)."]}